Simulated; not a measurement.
{"series": "Local modes of F_i–F_i in wurtzite GaN, by charge", "what_changes": "the charge", "about": "These values are gathered from the members' own records, and the series may have further members that aren't given here. A pair of members is compared in the methods that have both. The methods disagree on it if two put it in opposite orders, each by more than any stated margin, and it's otherwise too close to tell if one is within that margin. Signs are counted likewise. A percentage is null where the mean size is within the margin. Agreement between methods doesn't show that they're right.", "quantities": [{"quantity": "the harmonic wavenumber of the highest local vibrational mode of the defect's light atoms and their neighbours, in cm⁻¹", "methods_and_checks": ["Plane-wave PAW DFT in VASP, by finite displacements, in cells of 64 to 224 sites. Each method relaxes the defect itself, on one fixed lattice. A mode counts as local only outside the host's phonon bands, so a defect with none may still vibrate faster than one whose mode lies in a gap between them. Another method's value is for the mode that is highest in r²SCAN, though it may not be that method's own highest. It's r²SCAN's value times their ratio, which may be from a smaller cell or fewer k-points. A small v is a vacancy. For modes of heavier atoms, r²SCAN passed a check against 45 measured lines in semiconductors, with none in an oxide. It found no mode for one. Its harmonic values of the rest were 2.0% off on average and 9% at worst, and its changes between defects in one host were 8% off, with the right sign in 269 of the 270 that were over 3%. HSE06 was about 2% off, and PBEsol and RPBE 3 to 4% too low."], "members": [{"member": "-2", "note": "In r²SCAN it lies in the gap between the host's phonon bands, from 342 to 538 cm⁻¹. The light atom with the largest share is F (32%), which is nearest to Ga at 1.91 Å and Ga at 2.18 Å. The defect has another mode, which lies higher and above the bands, but has no value here.", "r²SCAN": 481.0, "HSE06": 471.0, "PBEsol": 460.0, "RPBE": 460.0}, {"member": "-1", "note": "In r²SCAN it lies in the gap between the host's phonon bands, from 342 to 538 cm⁻¹. The light atom with the largest share is F (12%), which is nearest to Ga at 1.92 Å and Ga at 2.21 Å. The defect has another mode, which lies higher and above the bands, but has no value here.", "r²SCAN": 492.0, "HSE06": 494.0, "PBEsol": 465.0, "RPBE": 474.0}], "agreement": {"margin": 10.0, "all methods": {"on_each_member's_sign": {"agree": 2, "disagree": 0}, "on_each_pair's_order": {"agree": 0, "disagree": 0, "too_close_to_tell": 1}}, "HSE06 against r²SCAN": {"on_each_member's_sign": {"agree": 2, "disagree": 0}, "on_each_pair's_order": {"agree": 1, "disagree": 0}, "mean_difference": -4.0, "mean_absolute_difference_as_percent_of_the_mean_size": 1.2, "mean_absolute_difference_in_changes_between_members_as_percent_of_their_mean_size": 109.1}, "PBEsol against r²SCAN": {"on_each_member's_sign": {"agree": 2, "disagree": 0}, "on_each_pair's_order": {"agree": 0, "disagree": 0, "too_close_to_tell": 1}, "mean_difference": -24.0, "mean_absolute_difference_as_percent_of_the_mean_size": 4.9, "mean_absolute_difference_in_changes_between_members_as_percent_of_their_mean_size": 54.5}, "RPBE against r²SCAN": {"on_each_member's_sign": {"agree": 2, "disagree": 0}, "on_each_pair's_order": {"agree": 1, "disagree": 0}, "mean_difference": -19.5, "mean_absolute_difference_as_percent_of_the_mean_size": 4.0, "mean_absolute_difference_in_changes_between_members_as_percent_of_their_mean_size": 27.3}}}]}